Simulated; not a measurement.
{"formula": "CmZnAl3", "space_group": "I4mm", "property": "plasma frequency and Fermi velocity", "method": {"name": "r²SCAN", "program": "The DFT code and BoltzTraP2 26.3.1", "known_error": "In our tests on 28 metals, its plasma frequencies missed the measured ones by 13% in the median and were mostly too high, most of all in the magnets Fe and FeSn, at 1.7 and 2.6 times the measured."}, "notes": ["BoltzTraP2 interpolated the bands from 1734 irreducible k-points. The sums over the Fermi surface are at 300 K, without spin–orbit coupling. The plasma frequency is Drude's, unscreened. All electrons are taken to have one mean free path λ, which isn't calculated. Correlations that make electrons heavier are left out.", "In reality an actinide's 5f bands are much changed by spin–orbit coupling and by correlation, which are left out, so these figures are only a rough guide wherever those bands reach the Fermi level.", "These are the figures of the magnetic order that is given, and can change much with that order.", "The remaining notes are on the crystal's structure and ground state.", "Nearly all the compounds of Cm from which the hull is built are copies of like elements' compounds, so a missing competing phase is likelier than usual.", "r²SCAN can choose the wrong magnetic order in a metal."], "values": {"plasma_frequency_eV": 3.41, "rms_fermi_velocity_1e5_m_per_s": 4.87, "resistivity_times_mean_free_path_1e-16_ohm_m2": 22.4, "lowest_plasma_frequency_eV": 3.4, "highest_plasma_frequency_eV": 3.43, "resistivity_times_mean_free_path_along_best_axis_1e-16_ohm_m2": 22.3, "resistivity_times_mean_free_path_along_worst_axis_1e-16_ohm_m2": 22.5}, "structure": {"cell": {"a": 4.168, "c": 10.996}, "sites": [["Cm", "2a", 0, 0, 0], ["Zn", "2a", 0, 0, 0.3872], ["Al", "2a", 0, 0, 0.6067], ["Al", "4b", 0, 0.5, 0.2541]], "relaxed_in": "r²SCAN", "starting_structure": "a guess, made by putting other elements into another crystal's structure, with its cell estimated from like compounds, by learned potentials and a fit to DFT's volumes"}, "ground_state": {"method": "r²SCAN", "program": "dft", "energy_above_hull_meV_per_atom": 10, "magnetic_order": "antiferromagnetic"}, "notes_on_the_results": {"notes": ["The plasma frequency is 3.40 eV in the ab plane and 3.43 along c, with a root mean square of 3.41. On their own k-mesh, these sums have 0.36 states per eV and atom at the Fermi level.", "The resistivity times λ is 22.5 × 10⁻¹⁶ Ω m² in the ab plane and 22.3 along c, with a harmonic mean of 22.4."]}, "run_times": {"this_property": ["r²SCAN single point with band energies, 10 runs (10 atoms, 432 k-points, spin-polarised): from 17 s (bands at 50 k-points) to 6.1 min (bands at 693 k-points) on 16 vCPUs, summing to 18 min.", "BoltzTraP2, band interpolation and Boltzmann transport, 5 runs (10 atoms, 10 bands): from 6 s (50 irreducible k-points) to 25 s (1,734 irreducible k-points) on 4 vCPUs (AMD EPYC), summing to 53 s.", "Together these used 4.8 vCPU-hours."]}}